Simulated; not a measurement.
{"material": "R-3m RbHoS₂(10-14) on R-3m RbSmS₂(10-14)", "family": "junctions of semiconductors and insulators", "design": {"substrate": "RbSmS2", "film": "RbHoS2", "fit": 1}, "method": "One abrupt interface between two stoichiometric slabs in vacuum, at 0 K, with the film strained to the substrate. Indices are on the axes of each space group's standard setting. Each crystal was relaxed beforehand in r²SCAN+rVV10 in VASP. The learned potential PET-MAD ranked its faces and endings, and with D3 chose the arrangement, and but for magnetic metals and some other magnets set the film's thinning and inner displacements and each slab's far face, which DFT holds as they are. r²SCAN+rVV10 in our DFT code (PAW, 480 eV, dipole correction) relaxed up to 6 Å on each side of the interface, and the same atoms of each slab alone, for up to three pairs of endings. The values are those of the pair with the highest work of separation less the cost of its two cuts, which is the potential's less what the bare slabs gain in DFT. Band edges are those of the unstrained bulk crystals in HSE06, plus any spin–orbit shift from r²SCAN in VASP, lined up by the atoms' potentials in each slab's middle, and followed to the interface along any field there.", "check_against_measurements": {"summary": "The valence offsets were compared with published measurements on 103 pairs, whatever face was measured, and the conduction offsets on 40, many of them derived from measured gaps. They were 0.91 and 0.93 eV off (root mean square). Half of the valence offsets were within 0.38 eV, but 19 missed by over 1 eV, and the worst by 3.9 eV. Sorted afterwards, those with a face that is said to be made neutral by a partly filled plane, or with a warning of a field, did no better than predicting no change, and those with a gap of over 6 eV were about 1.2 eV off. The work and the dipole are unchecked. About a fifth of the library was added after this comparison: most of its magnets, ordered alloys and semimetals, every crystal of over 24 atoms, and those with Pr, Nd or a noble gas.", "properties": {"valence offset": {"bar": "missed, with a mean error in a change of 0.92 eV, against a bar of 0.35 and 1.76 for predicting no change", "least_change_taken_as_resolved": "0.95 eV"}, "conduction offset": {"bar": "missed, with a mean error in a change of 0.70 eV, against a bar of 0.35 and 1.42 for predicting no change", "least_change_taken_as_resolved": "0.95 eV"}}}, "known_limit": "Where our DFT code holds a lanthanide's 4f shell in the core, it uses pslibrary's PAW files with an added f projector. That projector was set by agreement with VASP, so a repeat in VASP isn't wholly independent.", "warnings": ["The 4f electrons of Sm and Ho are held in the core, as for a trivalent atom, by pslibrary's PAW files with an added f projector that was set by agreement with VASP.", "Nothing tests how far the two crystals would react in time, or whether this interface could be grown. Other faces, endings or oxygen contents can give very different values."], "substrate": {"formula": "RbSmS2", "space_group": "R-3m", "lattice_lengths_A": [4.138, 4.138, 22.897], "face": "(10-14)", "cells_in_the_ending": 1, "outer_planes_before_relaxing": "RbSmS, S at 0.4 Å", "on_the_relaxed_bare_face": "each element's outermost atom lies at a depth of 0.0 Å for Rb, 0.0 Å for S and 0.4 Å for Sm", "hse06_gap_eV": 3.09, "r2scan_rvv10_gap_without_spin_orbit_coupling_eV": 2.55, "spin_orbit_coupling_included": true, "bare_ionisation_energy_eV": 5.21, "bare_electron_affinity_eV": 2.12}, "film": {"formula": "RbHoS2", "space_group": "R-3m", "lattice_lengths_A": [4.022, 4.022, 22.815], "face": "(10-14)", "cells_in_the_ending": 1, "outer_planes_before_relaxing": "RbHoS, S at 0.5 Å, RbHoS at 3.1 Å", "on_the_relaxed_bare_face": "each element's outermost atom lies at a depth of 0.0 Å for Rb, 0.1 Å for S and 0.5 Å for Ho", "note": "The lattice lengths are the unstrained crystal's, and the bare levels the strained film's.", "hse06_gap_eV": 3.16, "r2scan_rvv10_gap_without_spin_orbit_coupling_eV": 2.62, "spin_orbit_coupling_included": true, "bare_ionisation_energy_eV": 5.27, "bare_electron_affinity_eV": 2.12}, "fit": "1 cell of RbHoS₂(10-14) on 1 of RbSmS₂(10-14), with [1-210] along [1-210], in 37.3 Å² and 52 atoms; the film is strained by +2.9% and +1.1% in the plane and −0.5% along its normal", "values": {"valence_offset_eV": 0.0, "conduction_offset_eV": 0.07, "work_of_separation_J_per_m2": 1.04, "shortest_distance_across_A": 2.75, "interface_dipole_eV": 0.07, "alignment": "between types I and II, as the two valence edges are nearly level"}, "standard_errors": {}, "definitions": {"valence_offset_eV": "The film's valence edge less the substrate's.", "conduction_offset_eV": "The film's conduction edge less the substrate's.", "work_of_separation_J_per_m2": "The energy to part the interface into two relaxed slabs, with the film still strained.", "shortest_distance_across_A": "The shortest distance between an atom of the substrate and one of the film.", "interface_dipole_eV": "How far joining raises the film's levels against the substrate's, from where a common vacuum level puts them."}, "search": ["the learned potential PET-MAD, with D3's dispersion, relaxed 32 placings, and has a work of separation of 1.07 J/m² for this one", "RbSmS₂ ends, before relaxing and in one cell of its face, in RbSmS, S at 0.4 Å", "RbHoS₂ ends, before relaxing and in one cell of its face, in RbHoS, S at 0.5 Å, RbHoS at 3.1 Å", "the potential has no spin, and was given Y in place of Sm and Y in place of Ho"], "other_endings": [], "bonding": "shortest distance across 2.75 Å (Ho–S, the film's atom first); contacts within 1.17 times their covalent radii and 0.7 Å of both atoms' shortest: Ho–S 2.7 per nm² at 2.75 Å, S–Sm 2.7 per nm² at 2.79 Å, Rb–S 2.7 per nm² at 3.28 Å, S–Rb 2.7 per nm² at 3.30 Å", "structure": {"cell_A": [[4.138, 0.0, 0.0], [0.0, 9.005, 0.0], [0.0, 0.0, 50.4]], "symbols": "S Rb Sm S S Rb Sm S S Rb Sm S S Rb Sm S S Rb Sm S S Rb Sm S S Rb Ho S S Rb Ho S S Rb Ho S S Rb Ho S S Rb Ho S S Rb Ho S S Rb Ho S", "substrate_atoms": 24, "positions_from_the_learned_potential_A": [[0.0, 2.27, 7.14], [2.07, 8.54, 7.12], [2.07, 3.98, 7.56], [0.0, 5.89, 7.56], [2.07, 4.09, 10.19], [0.0, 1.41, 10.3], [4.14, 5.98, 10.3], [2.07, 7.82, 10.52], [0.0, 5.89, 13.07], [2.07, 3.3, 13.29], [2.07, 7.8, 13.29], [4.14, 0.71, 13.5], [2.07, 7.79, 16.11], [0.0, 5.2, 16.32], [0.0, 0.7, 16.32], [2.07, 2.61, 16.54], [4.14, 0.68, 19.06], [2.07, 7.03, 19.29], [2.07, 2.55, 19.29], [4.13, 4.41, 19.51], [2.06, 2.52, 22.05], [4.13, 8.89, 22.26], [4.13, 4.39, 22.27], [2.06, 6.25, 22.48], [4.13, 1.11, 43.25], [2.06, 3.84, 43.28], [2.06, 8.4, 42.83], [4.13, 6.49, 42.84], [2.06, 8.28, 40.2], [4.13, 1.96, 40.09], [4.13, 6.38, 40.09], [2.06, 4.55, 39.88], [4.13, 6.46, 37.33], [2.06, 0.07, 37.1], [2.06, 4.57, 37.1], [4.13, 2.69, 36.87], [2.06, 4.62, 34.37], [4.13, 7.24, 34.14], [4.13, 2.74, 34.14], [2.06, 0.85, 33.91], [4.13, 2.79, 31.41], [2.06, 5.41, 31.18], [2.06, 0.9, 31.18], [4.13, 8.02, 30.95], [2.06, 0.93, 28.43], [0.0, 3.57, 28.21], [4.13, 8.07, 28.2], [2.06, 6.21, 27.99], [4.13, 8.1, 25.45], [2.06, 1.73, 25.24], [2.06, 6.23, 25.23], [4.13, 4.37, 25.02]], "relaxed_positions_A": [[0.0, 2.27, 7.14], [2.07, 8.54, 7.12], [2.07, 3.98, 7.56], [0.0, 5.89, 7.56], [2.07, 4.09, 10.19], [0.0, 1.41, 10.3], [4.14, 5.98, 10.3], [2.07, 7.82, 10.52], [0.0, 5.89, 13.07], [2.07, 3.3, 13.29], [2.07, 7.8, 13.29], [4.14, 0.71, 13.5], [2.07, 7.79, 16.11], [0.0, 5.2, 16.32], [0.0, 0.7, 16.32], [2.07, 2.61, 16.54], [4.14, 0.65, 19.13], [2.07, 7.06, 19.34], [2.07, 2.56, 19.35], [4.14, 4.47, 19.55], [2.07, 2.52, 22.16], [4.13, 8.92, 22.35], [4.13, 4.43, 22.37], [2.07, 6.34, 22.6], [4.13, 1.11, 43.31], [2.07, 3.84, 43.35], [2.06, 8.41, 42.89], [4.13, 6.5, 42.91], [2.06, 8.29, 40.26], [4.13, 1.96, 40.16], [4.13, 6.39, 40.16], [2.06, 4.55, 39.95], [4.13, 6.46, 37.39], [2.06, 0.08, 37.16], [2.06, 4.58, 37.16], [4.13, 2.69, 36.93], [2.06, 4.63, 34.44], [4.13, 7.25, 34.21], [4.13, 2.74, 34.2], [2.06, 0.86, 33.97], [4.13, 2.79, 31.48], [2.06, 5.41, 31.25], [2.06, 0.91, 31.24], [4.13, 8.03, 31.02], [2.06, 0.93, 28.51], [-0.0, 3.59, 28.3], [4.13, 8.09, 28.29], [2.06, 6.25, 28.07], [4.13, 8.12, 25.55], [2.06, 1.76, 25.34], [2.06, 6.28, 25.35], [4.13, 4.43, 25.16]], "largest_force_eV_per_A": 0.023}, "notes_on_the_results": {"warnings": ["In the slab of RbHoS₂, the elements' potentials have shifted from the bulk's by amounts that differ by 0.34 eV, and their mean places its edges."]}, "run_times": ["structure search with the learned potential PET-MAD and D3 (52 atoms): 117 s on 16 vCPUs (AMD EPYC).", "r²SCAN+rVV10 potentials and edges of a bulk crystal in our DFT code, 2 runs (4 atoms): 5 to 11 s each on 16 vCPUs (AMD EPYC).", "HSE06 band edges of a bulk crystal in our DFT code, 2 runs (4 atoms): 28 to 29 s each on 16 vCPUs (AMD EPYC, Intel Xeon).", "r²SCAN+rVV10 relaxation of a slab in our DFT code, 3 runs (24 to 52 atoms): 29 to 81 s each on 16 vCPUs (Intel Xeon).", "r²SCAN+rVV10 single point of a slab in our DFT code, 3 runs (24 to 52 atoms): 23 to 117 s each on 16 vCPUs (Intel Xeon)."]}